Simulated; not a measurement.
{"formula": "RaCaSn", "space_group": "Pnma", "property": "band gap", "method": {"name": "HSE06, without phonons or spin–orbit coupling, but for the values that name the coupling", "program": "dft", "known_error": "In our tests on 27 semiconductors to which it gave under 1 eV, HSE06 missed the measured gap by 0.2 eV on average."}, "notes": ["HSE06's band edges were sought on its k-mesh, at points where the ground state's bands lie at or near their edges, and where its own levels pointed to a narrower gap. So a place that symmetry doesn't fix is usually taken from those bands, and is only rough.", "The change that spin–orbit coupling makes to the gap is from HSE06 made self-consistent with it.", "In our tests on 16 gaps under 4 eV, HSE06 with the coupling was 0.2 eV narrower than measured on average, and it can be 1 eV narrower in an ionic crystal.", "Coordinates of k are in the reciprocal axes of the conventional cell.", "The remaining notes are on the crystal's structure and ground state.", "Nearly all the compounds of Ra from which the hull is built are copies of like elements' compounds, so a missing competing phase is likelier than usual."], "structure": {"cell": {"a": 9.12, "b": 5.396, "c": 9.761}, "sites": [["Ra", "4c", 0.0212, 0.25, 0.1795], ["Ca", "4c", 0.1417, 0.25, 0.5718], ["Sn", "4c", 0.2827, 0.25, 0.8917]], "relaxed_in": "r²SCAN", "starting_structure": "a guess, made by putting other elements into another crystal's structure, with its cell estimated from like compounds, by learned potentials and a fit to DFT's volumes"}, "values": {"band_gap_eV": 0.64, "gap_type": "indirect", "valence_top_at": "near k = (0, 0.07, 0.26)", "conduction_bottom_at": "Γ", "least_direct_gap_eV": 0.72, "least_direct_gap_at": "Γ", "band_gap_with_spin_orbit_eV": 0.58, "gap_type_with_spin_orbit": "indirect, but nearly direct", "least_direct_gap_with_spin_orbit_eV": 0.61}, "ground_state": {"method": "r²SCAN", "program": "dft", "energy_above_hull_meV_per_atom": 0, "band_gap_eV": 0.54, "band_gap_with_spin_orbit_eV": 0.5, "magnetic_order": "none"}, "notes_on_the_results": {"notes": ["At their nearest, the two edges' k-points lie 0.19 Å⁻¹ apart."]}, "run_times": {"this_property": ["HSE06 single point with band energies, 2 runs (12 atoms): 17 s (12 k-points, bands at 1 k-point) and 28 s (16 k-points, bands at 3 k-points) on 32 vCPUs (Intel Xeon).", "HSE06+SOC single point with band energies (12 atoms, 12 k-points, bands at 1 k-point): 12 min on 32 vCPUs (Intel Xeon).", "Together these used 6.7 vCPU-hours."]}}